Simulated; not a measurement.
{"formula": "Cs3Sc2As3", "space_group": "P2_1/m", "property": "Bader charges", "method": {"name": "r²SCAN+rVV10, with Bader's analysis of the density", "program": "our DFT code", "known_error": "In our tests on over 100 crystals, our DFT code's and VASP's mean charges of an element differed by 0.01 e in the median, and by about 0.3 e at most, in perchlorates, where our DFT code's match a calculation with all the electrons."}, "notes": ["Sites are numbered by element in the order of the structure's list, and are given only where an element's atoms differ by 0.05 e or more.", "A Bader charge is not an oxidation state: in a salt it's usually smaller, and in an alloy it also counts how the atoms share the space.", "Our own script averages the atoms' charges, and gives any maximum of the density on a bond between two like atoms of a non-metal or metalloid to those atoms."], "caution": "The crystal's structure or ground state is in some doubt; see the notes after the results.", "values": {"mean_charges_e": {"Cs": 0.72, "Sc": 1.62, "As": -1.8}, "charges_of_unlike_sites_e": {"As1": -1.83, "As2": -1.78, "As3": -1.79}, "mean_basin_volumes_Å3": {"Cs": 40.4, "Sc": 13.0, "As": 46.7}}, "structure": {"cell": {"a": 8.021, "b": 6.641, "c": 11.493, "beta": 110.23}, "sites": [["Cs", "2e", 0.0172, 0.25, 0.1412], ["Cs", "2e", 0.348, 0.25, 0.9433], ["Cs", "2e", 0.9613, 0.25, 0.5902], ["Sc", "4f", 0.4854, 0.5011, 0.3427], ["As", "2e", 0.3405, 0.25, 0.468], ["As", "2e", 0.665, 0.25, 0.259], ["As", "2e", 0.7235, 0.25, 0.8192]], "relaxed_in": "r²SCAN+rVV10", "starting_structure": "a guess, made by putting other elements into another crystal's structure, and relaxing or resizing it with learned potentials"}, "ground_state": {"method": "r²SCAN+rVV10", "program": "our DFT code", "energy_above_hull_meV_per_atom": 17, "magnetic_order": "none"}, "notes_on_the_results": {"notes": ["The remaining notes are on the crystal's structure and ground state.", "At its size, the gap in r²SCAN+rVV10 is typically 20 to 40% too narrow, by our tests, and can be under half the real one."]}, "run_times": {"this_property": ["Our DFT code, r²SCAN+rVV10 single point with Bader charges (16 atoms, 72 k-points): 18 s on 16 vCPUs (Intel Xeon)."]}}